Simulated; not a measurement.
{"material": "C2/m TiO(20-1) on F-43m AlSb(100)", "family": "metals on semiconductors and insulators", "design": {"substrate": "AlSb", "film": "TiO", "fit": 1}, "method": "One abrupt interface between two stoichiometric slabs in vacuum, at 0 K, with the film strained to the substrate. Indices are on the axes of each space group's standard setting. Each crystal was relaxed beforehand in r²SCAN+rVV10 in VASP. The learned potential PET-MAD ranked its faces and endings, and with D3 chose the arrangement, and but for magnetic metals and some other magnets set the film's thinning and inner displacements and each slab's far face, which DFT holds as they are. r²SCAN+rVV10 in our DFT code (PAW, 480 eV, dipole correction) relaxed up to 6 Å on each side of the interface, and the same atoms of each slab alone, for up to three pairs of endings. The values are those of the pair with the highest work of separation less the cost of its two cuts, which is the potential's less what the bare slabs gain in DFT. Band edges are those of the unstrained bulk crystals in HSE06, plus any spin–orbit shift from r²SCAN in VASP, lined up by the atoms' potentials in each slab's middle, and followed to the interface along any field there.", "check_against_measurements": {"summary": "The barriers were compared with published measurements on 249 pairs, whatever face was measured and with a pair's two barriers related by its measured gap, and were 0.45 eV off for electrons and 0.53 for holes (root mean square), with the largest misses on wide gaps. Their differences between two substrates under one metal beat predicting none, though for electrons only narrowly without the gaps of over 5 eV, but those between two metals on one substrate didn't: they were 0.44 eV off against 0.38, though 70% of those measured at 0.2 eV or more had the right sign. The works were compared with those of 62 pairs, mostly from liquid drops on ceramics or glass and then raised by 28% (the median by which the solid metals' calculated surface energies exceed their liquids' measured surface tensions), and were 0.76 J/m² too high on average, most of all on nitrides, SiC and diamond, and their differences were worse than predicting none (1.04 against 0.54 J/m²). The dipole is unchecked. Where two metals' barriers were calculated to differ by 0.65 eV or more, the measured difference was typically a third of that, so a ranking of metals is the calculation's, and may not hold in real contacts. The 25 electron barriers that were calculated at 0.6 eV or less, with 1.5 eV or more for holes, were 0.5 eV too low on average. About a fifth of the library was added after this comparison: most of its magnets, ordered alloys and semimetals, every crystal of over 24 atoms, and those with Pr, Nd or a noble gas. Eleven electron barriers with those metals, seven of them Cr's, were then 0.77 eV off, or 0.43 without Cr on BN, which was 2.2 eV too low. Three more were stopped unfinished.", "properties": {"electron barrier": {"bar": "missed, with an error in a change of substrate of 0.63 eV, against a bar of 0.40 and 1.31 for predicting no change", "least_change_taken_as_resolved": "0.65 eV"}, "hole barrier": {"bar": "missed, with an error in a change of substrate of 0.80 eV, against a bar of 0.40 and 1.71 for predicting no change", "least_change_taken_as_resolved": "0.8 eV"}}, "failed": {"a barrier's change between two metals on one substrate": "an error of 0.44 eV, against a bar of 0.40 and 0.38 for predicting no change", "work of separation": "an error in a change of 1.04 J/m², against a bar of 0.45 and 0.54 for predicting no change"}}, "known_limit": "Against measurements of liquid metals on crystals with a gap, this method's works of separation did worse than predicting no change. They are those of ideal, clean faces, and can be many times the measured ones, above all on diamond, SiC and nitrides. Our DFT code often warns that a k-mesh, which is shifted off Γ, lacks the crystal's symmetry. For 107 bulk crystals with that warning, the HSE06 gaps were within 0.1 eV of VASP's. Its effect on the slabs is untested.", "warnings": ["Nothing tests how far the two crystals would react in time, or whether this interface could be grown. Other faces, endings or oxygen contents can give very different values."], "caution": "Some of these results are doubtful; see the notes after them.", "substrate": {"formula": "AlSb", "space_group": "F-43m", "lattice_lengths_A": [6.165, 6.165, 6.165], "face": "(100)", "cells_in_the_ending": 2, "outer_planes_before_relaxing": "Al, Sb₂ at 1.5 Å", "on_the_relaxed_bare_face": "each element's outermost atom lies at a depth of 0.0 Å for Sb and 0.2 Å for Al", "hse06_gap_eV": 1.55, "r2scan_rvv10_gap_without_spin_orbit_coupling_eV": 1.45, "spin_orbit_coupling_included": true, "bare_ionisation_energy_eV": 5.07, "bare_electron_affinity_eV": 3.51}, "film": {"formula": "TiO", "space_group": "C2/m", "lattice_lengths_A": [9.291, 4.128, 5.825], "face": "(20-1)", "cells_in_the_ending": 1, "outer_planes_before_relaxing": "Ti₃O₂, TiO₃ at 2.1 Å, Ti at 2.3 Å", "on_the_relaxed_bare_face": "each element's outermost atom lies at a depth of 0.0 Å for O and 0.4 Å for Ti", "note": "The lattice lengths are the unstrained crystal's, and the bare levels the strained film's.", "bare_work_function_eV": 2.87}, "fit": "3 cells of TiO(20-1) on 4 of AlSb(100), with [132] along [01-1], in 76.0 Å² and 154 atoms; the film is strained by −0.4% and −1.7% in the plane and +0.7% along its normal", "values": {"electron_barrier_eV": 0.91, "hole_barrier_eV": 0.65, "work_of_separation_J_per_m2": 1.53, "shortest_distance_across_A": 2.66, "interface_dipole_eV": -1.55}, "standard_errors": {}, "definitions": {"electron_barrier_eV": "The substrate's conduction edge less the Fermi level.", "hole_barrier_eV": "The Fermi level less the substrate's valence edge.", "work_of_separation_J_per_m2": "The energy to part the interface into two relaxed slabs, with the film still strained.", "shortest_distance_across_A": "The shortest distance between an atom of the substrate and one of the film.", "interface_dipole_eV": "How far joining raises the film's levels against the substrate's, from where a common vacuum level puts them."}, "search": ["the learned potential PET-MAD, with D3's dispersion, relaxed 64 placings of 4 pairs of endings, and has a work of separation of 1.60 J/m² for this one", "AlSb(100) is made neutral by a partly filled outer plane, and ends, before relaxing and in 2 cells of its face, in Al, Sb₂ at 1.5 Å", "TiO ends, before relaxing and in one cell of its face, in Ti₃O₂, TiO₃ at 2.1 Å, Ti at 2.3 Å"], "other_endings": ["in the same DFT with AlSb ending in Sb, Al₂ at 1.5 Å, which ranks 0.18 J/m² behind: electron barrier 1.29 eV, hole barrier 0.26 eV, dipole −2.53 eV and work of separation 1.67 J/m², with a bare ionisation energy of 5.66 eV for AlSb and Ti–Sb nearest across (its joined cell's furthest atom, of Sb, moved 1.19 Å; less sure, for a field in a slab, states deep in a bare slab's gap and the start of a reaction or of mixing)", "in the same DFT with TiO ending in TiO₃, Ti at 0.3 Å, Ti₃O₂ at 2.2 Å, which ranks 0.46 J/m² behind: electron barrier 1.33 eV, hole barrier 0.23 eV, dipole −2.34 eV and work of separation 1.06 J/m², with a bare work function of 2.50 eV for TiO and O–Al nearest across (its joined cell's furthest atom, of Al, moved 0.74 Å; less sure, for a rearranged bare slab)"], "bonding": "shortest distance across 2.66 Å (Ti–Al, the film's atom first); contacts within 1.17 times their covalent radii and 0.7 Å of both atoms' shortest: Ti–Al 10.5 per nm² at 2.66–2.89 Å, Ti–Sb 10.5 per nm² at 2.88–3.22 Å", "structure": {"cell_A": [[0.0, 8.719, 0.0], [-8.719, 0.0, 0.0], [0.0, 0.0, 48.0]], "symbols": "Al Sb Sb Al Al Sb Sb Al Al Sb Sb Al Al Sb Sb Al Al Sb Sb Al Al Sb Sb Al Al Sb Sb Al Al Sb Sb Al Al Sb Sb Al Al Sb Sb Al Al Sb Sb Al Al Sb Sb Al Al Sb Sb Al Al Sb Sb Al Al Sb Sb Al Al Sb Sb Al Ti O O O Ti O Ti Ti Ti O Ti O O O Ti O Ti Ti Ti O Ti O O O Ti O Ti Ti Ti O Ti O O O Ti O Ti Ti Ti O Ti O O O Ti O Ti Ti Ti O Ti O O O Ti O Ti Ti Ti O Ti O O O Ti O Ti Ti Ti O Ti O O O Ti O Ti Ti Ti O Ti O O O Ti O Ti Ti Ti O", "substrate_atoms": 64, "positions_from_the_learned_potential_A": [[-8.71, 0.04, 7.4], [-6.8, 4.37, 6.66], [-1.9, 4.37, 6.67], [-6.52, 2.19, 8.25], [-2.18, 2.19, 8.25], [-8.71, 2.14, 9.84], [-8.71, 6.58, 9.85], [-0.0, 0.0, 11.38], [-0.0, 4.36, 11.38], [-6.54, 4.36, 12.92], [-2.18, 4.36, 12.92], [-6.54, 2.18, 14.46], [-2.18, 2.18, 14.46], [-8.72, 2.18, 16.0], [-8.72, 6.54, 16.0], [-8.72, 0.0, 17.54], [-8.72, 4.36, 17.54], [-6.54, 4.36, 19.08], [-2.18, 4.36, 19.08], [-6.54, 2.18, 20.63], [-2.18, 2.18, 20.63], [-8.72, 2.18, 22.17], [-8.72, 6.54, 22.17], [-8.72, 0.0, 23.71], [-0.0, 4.36, 23.71], [-6.57, 4.42, 25.23], [-2.15, 4.47, 25.26], [-6.48, 2.09, 26.46], [-1.92, 2.29, 26.75], [-8.45, 1.69, 28.19], [-0.24, 6.29, 28.76], [-6.5, 3.41, 29.11], [-4.35, 4.4, 7.4], [-2.44, 0.01, 6.66], [-6.26, 0.01, 6.67], [-2.16, 6.55, 8.25], [-6.54, 6.55, 8.25], [-4.35, 6.5, 9.84], [-4.35, 2.22, 9.85], [-4.36, 4.36, 11.38], [-4.36, 0.0, 11.38], [-2.18, 0.0, 12.92], [-6.54, 0.0, 12.92], [-2.18, 6.54, 14.46], [-6.54, 6.54, 14.46], [-4.36, 6.54, 16.0], [-4.36, 2.18, 16.0], [-4.36, 4.36, 17.54], [-4.36, 0.0, 17.54], [-2.18, 0.0, 19.08], [-6.54, 0.0, 19.08], [-2.18, 6.54, 20.63], [-6.54, 6.54, 20.63], [-4.36, 6.54, 22.17], [-4.36, 2.18, 22.17], [-4.36, 4.36, 23.71], [-4.36, 0.0, 23.71], [-2.17, 0.01, 25.32], [-6.55, 8.55, 25.18], [-2.27, 6.57, 26.95], [-6.84, 6.51, 26.92], [-4.6, 6.45, 28.33], [-4.3, 2.32, 28.02], [-3.36, 0.13, 29.12], [-6.18, 3.39, 41.23], [-4.73, 7.74, 41.33], [-4.84, 4.73, 41.29], [-7.79, 4.68, 41.34], [-3.48, 6.1, 41.2], [-6.27, 3.3, 39.25], [-4.77, 4.79, 39.24], [-4.85, 7.62, 39.25], [-7.77, 4.7, 39.25], [-6.3, 6.17, 39.17], [-3.32, 6.25, 37.27], [-4.81, 4.75, 37.15], [-7.73, 4.73, 37.16], [-4.85, 7.63, 37.16], [-6.34, 6.13, 37.06], [-3.37, 6.2, 35.15], [-7.7, 4.76, 35.12], [-4.83, 4.73, 35.08], [-4.86, 7.61, 35.08], [-6.3, 3.27, 35.05], [-6.23, 6.23, 33.12], [-7.72, 4.75, 33.03], [-4.83, 7.64, 33.05], [-4.87, 4.7, 32.99], [-3.44, 0.32, 32.94], [-6.34, 6.19, 31.03], [-4.83, 7.58, 31.02], [-4.87, 1.77, 30.89], [-4.84, 4.8, 30.81], [-3.31, 6.16, 31.06], [-3.27, 0.48, 41.23], [-1.83, 4.83, 41.33], [-1.93, 1.82, 41.29], [-4.88, 1.78, 41.34], [-0.57, 3.19, 41.2], [-3.36, 0.39, 39.25], [-1.87, 1.89, 39.24], [-1.94, 4.72, 39.25], [-4.86, 1.8, 39.25], [-3.4, 3.27, 39.17], [-0.42, 3.34, 37.27], [-1.9, 1.85, 37.15], [-4.83, 1.83, 37.16], [-1.94, 4.72, 37.16], [-3.43, 3.23, 37.06], [-0.46, 3.29, 35.15], [-4.8, 1.86, 35.1], [-1.93, 1.83, 35.09], [-1.96, 4.7, 35.09], [-3.39, 0.36, 35.06], [-3.36, 3.32, 33.09], [-4.83, 1.83, 32.99], [-1.93, 4.72, 33.06], [-1.95, 1.81, 33.02], [-0.53, 6.13, 32.97], [-3.39, 3.29, 30.98], [-1.91, 4.74, 31.07], [-1.89, 7.57, 30.97], [-1.92, 1.8, 30.97], [-0.52, 3.29, 31.0], [-0.37, 6.29, 41.23], [-7.64, 1.93, 41.33], [-7.75, 7.64, 41.29], [-1.98, 7.59, 41.34], [-6.38, 0.29, 41.2], [-0.46, 6.2, 39.25], [-7.68, 7.7, 39.24], [-7.75, 1.81, 39.25], [-1.96, 7.61, 39.25], [-0.49, 0.36, 39.17], [-6.23, 0.44, 37.27], [-7.72, 7.66, 37.15], [-1.92, 7.64, 37.16], [-7.76, 1.81, 37.16], [-0.52, 0.32, 37.06], [-6.27, 0.39, 35.15], [-1.89, 7.67, 35.12], [-7.74, 7.64, 35.11], [-7.77, 1.8, 35.08], [-0.48, 6.18, 35.08], [-0.42, 0.43, 33.13], [-1.9, 7.66, 33.04], [-7.74, 1.83, 33.03], [-7.75, 7.62, 33.05], [-6.35, 3.21, 32.92], [-0.48, 0.36, 31.04], [-7.78, 1.83, 30.95], [-7.86, 4.77, 30.97], [-7.72, 7.69, 31.0], [-6.3, 0.35, 30.89]], "relaxed_positions_A": [[-8.71, 0.04, 7.4], [-6.8, 4.37, 6.66], [-1.9, 4.37, 6.67], [-6.52, 2.19, 8.25], [-2.18, 2.19, 8.25], [-8.71, 2.14, 9.84], [-8.71, 6.58, 9.85], [0.0, 0.0, 11.38], [0.0, 4.36, 11.38], [-6.54, 4.36, 12.92], [-2.18, 4.36, 12.92], [-6.54, 2.18, 14.46], [-2.18, 2.18, 14.46], [-8.72, 2.18, 16.0], [-8.72, 6.54, 16.0], [-8.72, 0.0, 17.54], [-8.72, 4.36, 17.54], [-6.54, 4.36, 19.08], [-2.18, 4.36, 19.08], [-6.54, 2.18, 20.63], [-2.18, 2.18, 20.63], [-8.72, 2.18, 22.17], [-8.72, 6.54, 22.17], [-8.72, 0.0, 23.71], [0.0, 4.36, 23.71], [-6.57, 4.42, 25.22], [-2.15, 4.47, 25.27], [-6.53, 2.09, 26.48], [-1.91, 2.28, 26.76], [-8.46, 1.64, 28.22], [-0.23, 6.26, 28.8], [-6.46, 3.41, 29.14], [-4.35, 4.4, 7.4], [-2.44, 0.01, 6.66], [-6.26, 0.01, 6.67], [-2.16, 6.55, 8.25], [-6.54, 6.55, 8.25], [-4.35, 6.5, 9.84], [-4.35, 2.22, 9.85], [-4.36, 4.36, 11.38], [-4.36, 0.0, 11.38], [-2.18, 0.0, 12.92], [-6.54, 0.0, 12.92], [-2.18, 6.54, 14.46], [-6.54, 6.54, 14.46], [-4.36, 6.54, 16.0], [-4.36, 2.18, 16.0], [-4.36, 4.36, 17.54], [-4.36, 0.0, 17.54], [-2.18, 0.0, 19.08], [-6.54, 0.0, 19.08], [-2.18, 6.54, 20.63], [-6.54, 6.54, 20.63], [-4.36, 6.54, 22.17], [-4.36, 2.18, 22.17], [-4.36, 4.36, 23.71], [-4.36, 0.0, 23.71], [-2.16, 0.0, 25.33], [-6.55, 8.55, 25.18], [-2.29, 6.56, 27.01], [-6.85, 6.51, 26.93], [-4.64, 6.36, 28.37], [-4.31, 2.25, 27.99], [-3.41, 0.14, 29.2], [-6.14, 3.44, 41.27], [-4.69, 7.8, 41.37], [-4.8, 4.79, 41.33], [-7.75, 4.74, 41.38], [-3.44, 6.16, 41.24], [-6.23, 3.35, 39.29], [-4.74, 4.85, 39.28], [-4.81, 7.68, 39.29], [-7.73, 4.76, 39.29], [-6.26, 6.23, 39.21], [-3.28, 6.31, 37.31], [-4.77, 4.81, 37.19], [-7.69, 4.79, 37.2], [-4.81, 7.68, 37.2], [-6.3, 6.19, 37.1], [-3.34, 6.25, 35.2], [-7.66, 4.83, 35.18], [-4.8, 4.77, 35.13], [-4.85, 7.64, 35.14], [-6.27, 3.31, 35.04], [-6.2, 6.28, 33.21], [-7.67, 4.8, 33.1], [-4.85, 7.67, 33.09], [-4.89, 4.69, 33.03], [-3.47, 0.32, 32.9], [-6.35, 6.18, 31.13], [-4.85, 7.62, 31.05], [-4.89, 1.78, 30.94], [-4.88, 4.78, 30.88], [-3.32, 6.18, 31.06], [-3.23, 0.54, 41.27], [-1.79, 4.89, 41.37], [-1.89, 1.88, 41.33], [-4.85, 1.83, 41.38], [-0.53, 3.25, 41.24], [-3.32, 0.45, 39.29], [-1.83, 1.94, 39.28], [-1.9, 4.77, 39.29], [-4.82, 1.85, 39.29], [-3.36, 3.32, 39.21], [-0.38, 3.4, 37.31], [-1.86, 1.9, 37.19], [-4.79, 1.88, 37.2], [-1.91, 4.78, 37.2], [-3.39, 3.28, 37.1], [-0.43, 3.34, 35.2], [-4.75, 1.93, 35.16], [-1.9, 1.87, 35.14], [-1.96, 4.72, 35.14], [-3.37, 0.4, 35.04], [-3.32, 3.37, 33.17], [-4.79, 1.89, 33.03], [-1.93, 4.74, 33.1], [-1.99, 1.8, 33.05], [-0.55, 6.12, 32.96], [-3.4, 3.31, 31.04], [-1.9, 4.76, 31.12], [-1.94, 7.6, 31.08], [-1.95, 1.78, 31.0], [-0.54, 3.29, 31.0], [-0.33, 6.35, 41.27], [-7.6, 1.98, 41.37], [-7.71, 7.69, 41.33], [-1.94, 7.65, 41.38], [-6.34, 0.34, 41.24], [-0.42, 6.26, 39.29], [-7.64, 7.76, 39.28], [-7.72, 1.87, 39.29], [-1.92, 7.67, 39.29], [-0.45, 0.42, 39.21], [-6.19, 0.49, 37.31], [-7.68, 7.72, 37.19], [-1.88, 7.7, 37.2], [-7.72, 1.87, 37.2], [-0.49, 0.38, 37.1], [-6.24, 0.44, 35.2], [-1.85, 7.73, 35.18], [-7.71, 7.69, 35.15], [-7.76, 1.82, 35.13], [-0.46, 6.21, 35.09], [-0.39, 0.48, 33.21], [-1.87, 7.72, 33.1], [-7.73, 1.84, 33.07], [-7.78, 7.61, 33.09], [-6.36, 3.2, 32.9], [-0.48, 0.37, 31.13], [-7.75, 1.88, 31.0], [-7.84, 4.73, 31.07], [-7.77, 7.65, 31.05], [-6.33, 0.33, 30.9]], "largest_force_eV_per_A": 0.068}, "notes_on_the_results": {"warnings": ["AlSb's bare levels, and so the dipole, are those of its partly filled plane, and may be far from a real surface's. So may the line-up, where the crystals hardly bond.", "The joined cell has rearranged, moving an atom of Al in AlSb by 2.6 Å, and another search could end elsewhere.", "Alone, the slab of AlSb has rearranged, moving an atom of Al by 1.6 Å. Its bare levels are that slab's, and the work is measured against it."]}, "run_times": ["structure search with the learned potential PET-MAD and D3 (154 atoms): 447 s on 16 vCPUs (AMD EPYC).", "r²SCAN+rVV10 potentials and edges of a bulk crystal in our DFT code (2 atoms): 8 s on 16 vCPUs (AMD EPYC).", "HSE06 band edges of a bulk crystal in our DFT code (2 atoms): 15 s on 16 vCPUs (AMD EPYC).", "r²SCAN+rVV10 relaxation of a slab in our DFT code, 7 runs (64 to 154 atoms): 70 to 803 s each on 16 vCPUs (AMD EPYC, Intel Xeon).", "r²SCAN+rVV10 single point of a slab in our DFT code, 7 runs (64 to 154 atoms): 89 to 569 s each on 16 vCPUs (Intel Xeon)."]}